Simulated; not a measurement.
{"property": "how strain changes a point defect's energies", "host": "silicon", "formula": "Si", "defect": "Au on a site of Si paired with C on a site of Si", "symbol": "Au_Si–C_Si", "method": "Plane-wave PAW DFT, in a supercell of 256 sites with one k-point away from Γ, Gaussian smearing of 0.01 eV and no symmetry, at 0 K and without vibrations, dispersion or spin–orbit coupling. Each charge starts from its own lowest site, structure and spin, which a search of many sites, rebonded shapes and random moves had found in r²SCAN and HSE06, without strain and with an older build. Other low shapes or spins were tried again here, and any that came lower was taken. HSE06 relaxed the atoms to 0.005 eV/Å without strain, and to 0.01 at each strain of the series. DD-r²SCAN and r²SCAN each moved the atoms again, without strain. Each method has its own lattice and elastic constants, and its cutoff's middle is 390 eV in HSE06, 450 eV in DD-r²SCAN and 450 eV in r²SCAN. DD-r²SCAN is a dielectric-dependent global hybrid on r²SCAN, whose 8.5% of exact exchange is the inverse of r²SCAN's optical permittivity. G₀W₀ gives only the slope of the host's gap, on r²SCAN's orbitals and lattice and among 6×6×6 k-points, and warned that its gap or screening isn't converged. Each relaxed cell was searched for lower electronic states, with an open shell's net spin held. A strained one starts from the unstrained structure and magnetic order, so another form may come lower under strain. Dipoles come from the stress less the perfect supercell's, averaged over the defect's own symmetry. Charged formation energies have Kumagai and Oba's correction, with r²SCAN's static permittivity and its slope in the strain. Their dipoles take the band edge's own slope, in place of the program's estimated offset.", "known_error": "Against measurements, and as a share of their mean size, HSE06 missed the volumes of 12 dopants in Si, Ge, GaAs and diamond by 20% on average, the pressure shifts of 16 levels in Si, Ge, GaAs and InP by 19%, and the traceless dipoles of 6 defects in Si and diamond by 26%, with every clear sign right. Most of those levels' shifts are largely the band's own. No other host was checked, and so no oxide or nitride.", "definitions": "Strain and stress are positive in tension. The conventional cell's a lies along x and its b in the plane of x and y, and tensors are listed as xx, yy, zz, yz, xz and xy. The elastic dipole is minus the formation energy's slope in the strain, with the atoms' chemical potentials fixed. The relaxation volume is that energy's slope in the pressure, where 1 Å³ is 6.24 meV/GPa. It's the crystal's change of volume at a fixed number of sites. An atom's listed neighbours are only its nearest, and may leave out bonds that are over about a tenth longer. A charged defect's values depend on where its electrons go, and have the Fermi level tied to the valence band's top unless they name the conduction band. Where a strain splits either edge, dipoles and slopes take its mean, while the series takes the highest valence state and the lowest conduction one. Under biaxial strain the crystal is a film on the named plane with a free face, and under uniaxial stress a bar along the named direction with free sides, both by linear elasticity. Slopes are for the printed orientation under each equivalent plane or direction. The series takes at each sign the one that lowers the energy most, as if the defect could turn. Each charge is oriented and turned by itself, so the difference of two charges' printed slopes needn't be a level's.", "notes": ["At the charge -1: Another spin lay close in the search, so the spin is uncertain."], "host_crystal": {"space_group": "Fd-3m", "a_b_c_Å": {"HSE06": [5.439, 5.439, 5.439], "DD-r²SCAN": [5.438, 5.438, 5.438], "r²SCAN": [5.444, 5.444, 5.444]}, "volume_per_atom_Å3": {"HSE06": 20.11, "DD-r²SCAN": 20.1, "r²SCAN": 20.17}, "bulk_modulus_GPa": {"HSE06": 98, "DD-r²SCAN": 99, "r²SCAN": 97}, "elastic_constants_in_HSE06_GPa": {"C11": 169, "C12": 63, "C44": 81}, "band_gap_eV": {"HSE06": 1.14, "DD-r²SCAN": 1.13, "r²SCAN": 0.77}, "gap_under_pressure_meV_per_GPa": {"HSE06": -17.8, "DD-r²SCAN": -17.0, "r²SCAN": -17.7, "G₀W₀": -15.4}, "dipole_to_add_per_unit_charge_for_the_conduction_band_in_HSE06_eV": [-1.7, -1.7, -1.7, 0.0, 0.0, 0.0]}, "states": [{"charge": 1, "net_spin_μB": 0, "structure_in_HSE06": {"point_group_within_0.04_Å": "3m", "in_words": "One C has 3 Si at 1.94 Å and 1 Au at 2.19 Å, and lies 0.30 Å from a site of Si, which in the perfect crystal has 4 neighbours at a mean 2.35 Å. One Au has 1 C at 2.19 Å and 3 Si at 2.51 Å, and lies 0.46 Å from a site of Si, which in the perfect crystal has 4 neighbours at a mean 2.35 Å. The host's other largest moves are Si by 0.34 Å, Si by 0.34 Å and Si by 0.34 Å.", "nearest_atoms_Å": ["Au -0.63 0.63 0.63", "C 0.63 -0.63 -0.63", "Si -0.62 -1.69 -1.68", "Si 1.68 0.62 -1.69", "Si 1.68 -1.68 0.62", "Si 0.35 2.26 2.26", "Si -2.26 2.26 -0.35", "Si -2.26 -0.35 2.26"]}, "Bader_charges_and_volumes_in_HSE06": "C -2.26 e and 17.8 Å³; Au -0.62 e and 26.5 Å³", "elastic_dipole_eV": {"HSE06": [-13.4, -13.4, -13.4, 6.9, -6.9, -6.9], "DD-r²SCAN": [-13.4, -13.4, -13.4, 6.9, -6.9, -6.9], "r²SCAN": [-13.1, -13.1, -13.1, 6.7, -6.7, -6.7]}, "relaxation_volume_Å3": {"HSE06": -22.0, "DD-r²SCAN": -21.8, "r²SCAN": -21.7}, "relaxation_volume_with_the_Fermi_level_at_the_conduction_band_Å3": {"HSE06": -24.8, "DD-r²SCAN": -24.5, "r²SCAN": -24.5}, "slopes_of_the_formation_energy": {"meV_per_%_of_biaxial_strain": {"(0 0 1), (0 1 0), (1 0 0)": {"HSE06": 169, "DD-r²SCAN": 170, "r²SCAN": 166}}, "meV_per_%_of_strain_under_uniaxial_stress": {"[1 1 0], [1 0 1], [0 1 -1]": {"HSE06": 153, "DD-r²SCAN": 153, "r²SCAN": 149}, "[1 -1 0], [1 0 -1], [0 1 1]": {"HSE06": 5, "DD-r²SCAN": 6, "r²SCAN": 6}}}}, {"charge": 0, "net_spin_μB": 1, "structure_in_HSE06": {"point_group_within_0.04_Å": "m", "in_words": "One C has 3 Si at 1.93 Å and 1 Au at 2.22 Å, and lies 0.31 Å from a site of Si, which in the perfect crystal has 4 neighbours at a mean 2.35 Å. One Au has 1 C at 2.22 Å and 3 Si at 2.46 to 2.52 Å, and lies 0.45 Å from a site of Si, which in the perfect crystal has 4 neighbours at a mean 2.35 Å. The host's other largest moves are Si by 0.36 Å, Si by 0.34 Å and Si by 0.34 Å. The largest moments, in μB, are 0.23 on Si and 0.19 on Au.", "nearest_atoms_Å": ["C -0.66 0.63 -0.63", "Au 0.66 -0.63 0.63", "Si -1.70 1.67 0.63", "Si -1.70 -0.63 -1.66", "Si 0.61 1.66 -1.66", "Si 2.30 -2.19 -0.34", "Si 2.30 0.34 2.19", "Si -0.43 -2.25 2.24"]}, "Bader_charges_and_volumes_in_HSE06": "C -2.29 e and 17.9 Å³; Au -0.68 e and 26.5 Å³", "elastic_dipole_eV": {"HSE06": [-10.2, -15.2, -15.2, -7.7, 4.3, -4.3], "DD-r²SCAN": [-10.2, -15.1, -15.1, -7.6, 4.3, -4.3], "r²SCAN": [-10.0, -14.8, -14.8, -7.4, 4.2, -4.2]}, "relaxation_volume_Å3": {"HSE06": -22.1, "DD-r²SCAN": -21.8, "r²SCAN": -21.8}, "slopes_of_the_formation_energy": {"meV_per_%_of_biaxial_strain": {"(0 0 1), (0 1 0)": {"HSE06": 141, "DD-r²SCAN": 142, "r²SCAN": 140}, "(1 0 0)": {"HSE06": 228, "DD-r²SCAN": 228, "r²SCAN": 222}}, "meV_per_%_of_strain_under_uniaxial_stress": {"[1 1 0], [1 0 -1]": {"HSE06": 112, "DD-r²SCAN": 112, "r²SCAN": 110}, "[1 -1 0], [1 0 1]": {"HSE06": 20, "DD-r²SCAN": 21, "r²SCAN": 21}, "[0 1 1]": {"HSE06": 189, "DD-r²SCAN": 188, "r²SCAN": 183}, "[0 1 -1]": {"HSE06": 24, "DD-r²SCAN": 26, "r²SCAN": 25}}}}, {"charge": -1, "net_spin_μB": 2, "structure_in_HSE06": {"point_group_within_0.04_Å": "3m", "in_words": "One Au has 1 C at 2.26 Å and 3 Si at 2.46 Å, and lies 0.43 Å from a site of Si, which in the perfect crystal has 4 neighbours at a mean 2.35 Å. One C has 3 Si at 1.92 Å and 1 Au at 2.26 Å, and lies 0.33 Å from a site of Si, which in the perfect crystal has 4 neighbours at a mean 2.35 Å. The host's other largest moves are Si by 0.35 Å, Si by 0.35 Å and Si by 0.35 Å. The largest moments, in μB, are 0.41 on Au, 0.22 on Si, 0.22 on Si and 0.22 on Si.", "nearest_atoms_Å": ["Au -0.65 0.65 0.65", "C 0.65 -0.65 -0.65", "Si 1.66 0.63 -1.66", "Si 1.66 -1.66 0.63", "Si -0.63 -1.66 -1.66", "Si -2.23 -0.39 2.23", "Si -2.23 2.23 -0.39", "Si 0.39 2.23 2.23"]}, "Bader_charges_and_volumes_in_HSE06": "Au -0.70 e and 26.4 Å³; C -2.34 e and 18.0 Å³", "elastic_dipole_eV": {"HSE06": [-13.3, -13.3, -13.3, 3.9, -3.9, -3.9], "DD-r²SCAN": [-13.2, -13.2, -13.2, 3.9, -3.9, -3.9], "r²SCAN": [-13.0, -13.0, -13.0, 3.8, -3.8, -3.8]}, "relaxation_volume_Å3": {"HSE06": -21.7, "DD-r²SCAN": -21.5, "r²SCAN": -21.6}, "relaxation_volume_with_the_Fermi_level_at_the_conduction_band_Å3": {"HSE06": -18.9, "DD-r²SCAN": -18.7, "r²SCAN": -18.7}, "slopes_of_the_formation_energy": {"meV_per_%_of_biaxial_strain": {"(0 0 1), (0 1 0), (1 0 0)": {"HSE06": 167, "DD-r²SCAN": 168, "r²SCAN": 165}}, "meV_per_%_of_strain_under_uniaxial_stress": {"[1 1 0], [1 0 1], [0 1 -1]": {"HSE06": 120, "DD-r²SCAN": 120, "r²SCAN": 118}, "[1 -1 0], [1 0 -1], [0 1 1]": {"HSE06": 36, "DD-r²SCAN": 37, "r²SCAN": 37}}}}], "levels": [{"transition": "(+1/0)", "above_the_valence_band_eV": {"HSE06": 0.26, "DD-r²SCAN": 0.24, "r²SCAN": 0.11}, "growth_of_its_distance_from_the_valence_band_meV_per_GPa": {"HSE06": -1, "DD-r²SCAN": -1, "r²SCAN": -1}, "growth_of_its_distance_from_the_conduction_band_meV_per_GPa": {"HSE06": -17, "DD-r²SCAN": -16, "r²SCAN": -17}}, {"transition": "(0/-1)", "above_the_valence_band_eV": {"HSE06": 0.61, "DD-r²SCAN": 0.57, "r²SCAN": 0.42}, "growth_of_its_distance_from_the_valence_band_meV_per_GPa": {"HSE06": 3, "DD-r²SCAN": 2, "r²SCAN": 2}, "growth_of_its_distance_from_the_conduction_band_meV_per_GPa": {"HSE06": -20, "DD-r²SCAN": -19, "r²SCAN": -19}}], "agreement_of_the_methods": "Each of the defect's volumes and slopes has 3 methods. Of the 18 that aren't close to zero, they agree on every sign, and their range is a median 2% of the largest size.", "series_in_HSE06": {"hydrostatic_pressure": {"volume_change_%": [-1.5, 0.0, 1.5], "pressure_GPa": [1.52, 0.0, -1.42], "band_gap_eV": [1.109, 1.136, 1.162], "charge_+1": {"change_in_formation_energy_meV": [-205, 0, 196], "the_same_at_the_conduction_band_meV": [-232, 0, 222], "mean_distance_from_C_to_its_3_nearest_Si_Å": [1.935, 1.944, 1.953], "mean_distance_from_Au_to_its_1_nearest_C_Å": [2.181, 2.192, 2.204]}, "charge_0": {"change_in_formation_energy_meV": [-208, 0, 198], "mean_distance_from_C_to_its_3_nearest_Si_Å": [1.923, 1.932, 1.941], "mean_distance_from_Au_to_its_1_nearest_C_Å": [2.207, 2.221, 2.234]}, "charge_-1": {"change_in_formation_energy_meV": [-204, 0, 195], "mean_distance_from_Au_to_its_1_nearest_C_Å": [2.242, 2.256, 2.273], "mean_distance_from_C_to_its_3_nearest_Si_Å": [1.909, 1.917, 1.926]}, "(+1/0)_above_the_valence_band_eV": [0.261, 0.263, 0.265], "(0/-1)_above_the_valence_band_eV": [0.617, 0.613, 0.61]}, "biaxial_strain_on_(0 0 1)_unless_another_is_named": {"strain_%": [-2.0, -1.0, 0.0, 1.0, 2.0], "stress_GPa": [-3.92, -1.9, 0.0, 1.8, 3.49], "volume_change_per_unit_strain": 1.26, "band_gap_eV": [0.89, 1.015, 1.136, 0.965, 0.799], "rise_of_the_valence_top_beyond_its_mean_slope_meV": [97, 46, 0, 86, 169], "what_spin–orbit_coupling_would_add_to_that_rise_meV": [0, 0, 0, -14, -16], "charge_+1": {"change_in_formation_energy_meV": [-340, -145, 0, 236, 439], "the_same_at_the_conduction_band_meV": [-586, -266, 0, 65, 102], "mean_distance_from_C_to_its_3_nearest_Si_Å": [1.931, 1.937, 1.944, 1.952, 1.961], "mean_distance_from_Au_to_its_1_nearest_C_Å": [2.173, 2.182, 2.192, 2.202, 2.212]}, "charge_0": {"plane": ["(1 0 0)", "(1 0 0)", null, "(0 0 1)", "(0 0 1)"], "change_in_formation_energy_meV": [-516, -243, 0, 105, 190], "mean_distance_from_C_to_its_3_nearest_Si_Å": [1.917, 1.924, 1.932, 1.94, 1.948], "mean_distance_from_Au_to_its_1_nearest_C_Å": [2.201, 2.211, 2.221, 2.235, 2.248]}, "charge_-1": {"change_in_formation_energy_meV": [-475, -224, 0, 72, 130], "mean_distance_from_Au_to_its_1_nearest_C_Å": [2.23, 2.244, 2.256, 2.27, 2.286], "mean_distance_from_C_to_its_3_nearest_Si_Å": [1.903, 1.91, 1.917, 1.925, 1.932]}, "(+1/0)_above_the_valence_band_eV": [0.087, 0.165, 0.263, 0.132, 0.014], "(0/-1)_above_the_valence_band_eV": [0.654, 0.632, 0.613, 0.58, 0.553]}, "uniaxial_stress_along_[1 1 0]_unless_another_is_named": {"strain_%": [-1.0, 0.0, 1.0], "stress_GPa": [-1.76, 0.0, 1.7], "volume_change_per_unit_strain": 0.59, "band_gap_eV": [1.027, 1.136, 1.048], "rise_of_the_valence_top_beyond_its_mean_slope_meV": [74, 0, 40], "what_spin–orbit_coupling_would_add_to_that_rise_meV": [-13, 0, -5], "charge_+1": {"direction": ["[1 1 0]", null, "[1 -1 0]"], "change_in_formation_energy_meV": [-85, 0, 39], "the_same_at_the_conduction_band_meV": [-194, 0, -49], "mean_distance_from_C_to_its_3_nearest_Si_Å": [1.939, 1.944, 1.946], "mean_distance_from_Au_to_its_1_nearest_C_Å": [2.19, 2.192, 2.2]}, "charge_0": {"direction": ["[0 1 1]", null, "[1 -1 0]"], "change_in_formation_energy_meV": [-196, 0, 15], "mean_distance_from_C_to_its_3_nearest_Si_Å": [1.927, 1.932, 1.934], "mean_distance_from_Au_to_its_1_nearest_C_Å": [2.218, 2.221, 2.229]}, "charge_-1": {"direction": ["[1 1 0]", null, "[1 -1 0]"], "change_in_formation_energy_meV": [-197, 0, -7], "mean_distance_from_Au_to_its_1_nearest_C_Å": [2.253, 2.256, 2.265], "mean_distance_from_C_to_its_3_nearest_Si_Å": [1.913, 1.917, 1.92]}, "(+1/0)_above_the_valence_band_eV": [0.152, 0.263, 0.239], "(0/-1)_above_the_valence_band_eV": [0.611, 0.613, 0.591]}}, "run_times": ["HSE06 relaxation and search for lower states of the perfect supercell, in the DFT code (256 atoms): 30 s on one H200.", "HSE06 relaxation and search for lower states, in the DFT code, 3 runs (256 atoms): 43 to 59 s each on one H100.", "HSE06 relaxations and searches for lower states under strain of the perfect supercell, in the DFT code, 2 runs (256 atoms): 59 to 105 s each on one H100.", "HSE06 relaxations and searches for lower states under strain of the perfect supercell, in the DFT code, 4 runs (256 atoms): 61 to 110 s each on one H200.", "HSE06 relaxations and searches for lower states under strain, in the DFT code, 3 runs (256 atoms): 275 to 323 s each on one H100.", "r²SCAN relaxation and search for lower states of the perfect supercell, in the DFT code (256 atoms): 158 s on 16 vCPUs (AMD EPYC).", "r²SCAN relaxation, in the DFT code, 2 runs (256 atoms): 255 to 405 s each on 8 vCPUs (AMD EPYC 9755).", "HSE06 relaxation, in the DFT code, 2 runs (256 atoms): 15 to 20 s each on one H100.", "DD-r²SCAN relaxation and search for lower states of the perfect supercell, in the DFT code (256 atoms): 47 s on one H200.", "DD-r²SCAN relaxation and search for lower states, in the DFT code, 3 runs (256 atoms): 56 to 74 s each on one H100.", "r²SCAN relaxation and search for lower states, in the DFT code, 3 runs (256 atoms): 374 to 685 s each on 16 vCPUs (AMD EPYC 9755)."]}